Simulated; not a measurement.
{"material": "Fm-3m HoAs(100) on Pm-3m SrTiO₃(100)", "family": "metals on semiconductors and insulators", "design": {"substrate": "SrTiO3", "film": "HoAs", "fit": 1}, "method": "One abrupt interface between two stoichiometric slabs in vacuum, at 0 K, with the film strained to the substrate. Indices are on the axes of each space group's standard setting. Each crystal was relaxed beforehand in r²SCAN+rVV10 in VASP. The learned potential PET-MAD ranked its faces and endings, and with D3 chose the arrangement, and but for magnetic metals and some other magnets set the film's thinning and inner displacements and each slab's far face, which DFT holds as they are. r²SCAN+rVV10 in our DFT code (PAW, 480 eV, dipole correction) relaxed up to 6 Å on each side of the interface, and the same atoms of each slab alone, for up to three pairs of endings. The values are those of the pair with the highest work of separation less the cost of its two cuts, which is the potential's less what the bare slabs gain in DFT. Band edges are those of the unstrained bulk crystals in HSE06, plus any spin–orbit shift from r²SCAN in VASP, lined up by the atoms' potentials in each slab's middle, and followed to the interface along any field there.", "check_against_measurements": {"summary": "The barriers were compared with published measurements on 249 pairs, whatever face was measured and with a pair's two barriers related by its measured gap, and were 0.45 eV off for electrons and 0.53 for holes (root mean square), with the largest misses on wide gaps. Their differences between two substrates under one metal beat predicting none, though for electrons only narrowly without the gaps of over 5 eV, but those between two metals on one substrate didn't: they were 0.44 eV off against 0.38, though 70% of those measured at 0.2 eV or more had the right sign. The works were compared with those of 62 pairs, mostly from liquid drops on ceramics or glass and then raised by 28% (the median by which the solid metals' calculated surface energies exceed their liquids' measured surface tensions), and were 0.76 J/m² too high on average, most of all on nitrides, SiC and diamond, and their differences were worse than predicting none (1.04 against 0.54 J/m²). The dipole is unchecked. Where two metals' barriers were calculated to differ by 0.65 eV or more, the measured difference was typically a third of that, so a ranking of metals is the calculation's, and may not hold in real contacts. The 25 electron barriers that were calculated at 0.6 eV or less, with 1.5 eV or more for holes, were 0.5 eV too low on average. About a fifth of the library was added after this comparison: most of its magnets, ordered alloys and semimetals, every crystal of over 24 atoms, and those with Pr, Nd or a noble gas. Eleven electron barriers with those metals, seven of them Cr's, were then 0.77 eV off, or 0.43 without Cr on BN, which was 2.2 eV too low. Three more were stopped unfinished.", "properties": {"electron barrier": {"bar": "missed, with an error in a change of substrate of 0.63 eV, against a bar of 0.40 and 1.31 for predicting no change", "least_change_taken_as_resolved": "0.65 eV"}, "hole barrier": {"bar": "missed, with an error in a change of substrate of 0.80 eV, against a bar of 0.40 and 1.71 for predicting no change", "least_change_taken_as_resolved": "0.8 eV"}}, "failed": {"a barrier's change between two metals on one substrate": "an error of 0.44 eV, against a bar of 0.40 and 0.38 for predicting no change", "work of separation": "an error in a change of 1.04 J/m², against a bar of 0.45 and 0.54 for predicting no change"}}, "known_limit": "Against measurements of liquid metals on crystals with a gap, this method's works of separation did worse than predicting no change. They are those of ideal, clean faces, and can be many times the measured ones, above all on diamond, SiC and nitrides. Where our DFT code holds a lanthanide's 4f shell in the core, it uses pslibrary's PAW files with an added f projector. That projector was set by agreement with VASP, so a repeat in VASP isn't wholly independent.", "warnings": ["The 4f electrons of Ho are held in the core, as for a trivalent atom, by pslibrary's PAW files with an added f projector that was set by agreement with VASP.", "Nothing tests how far the two crystals would react in time, or whether this interface could be grown. Other faces, endings or oxygen contents can give very different values."], "caution": "Some of these results are doubtful; see the notes after them.", "substrate": {"formula": "SrTiO3", "space_group": "Pm-3m", "lattice_lengths_A": [3.902, 3.902, 3.902], "face": "(100)", "cells_in_the_ending": 1, "outer_planes_before_relaxing": "TiO₂, SrO at 2.0 Å", "on_the_relaxed_bare_face": "each element's outermost atom lies at a depth of 0.0 Å for O, 0.1 Å for Ti and 1.8 Å for Sr", "hse06_gap_eV": 3.34, "r2scan_rvv10_gap_without_spin_orbit_coupling_eV": 2.27, "spin_orbit_coupling_included": true, "bare_ionisation_energy_eV": 7.16, "bare_electron_affinity_eV": 3.83}, "film": {"formula": "HoAs", "space_group": "Fm-3m", "lattice_lengths_A": [5.763, 5.763, 5.763], "face": "(100)", "cells_in_the_ending": 1, "outer_planes_before_relaxing": "HoAs, HoAs at 2.9 Å", "on_the_relaxed_bare_face": "each element's outermost atom lies at a depth of 0.0 Å for As and 0.2 Å for Ho", "note": "The lattice lengths are the unstrained crystal's, and the bare levels the strained film's.", "bare_work_function_eV": 3.99}, "fit": "1 cell of HoAs(100) on 1 of SrTiO₃(100), with [01-1] along [010], in 15.2 Å² and 33 atoms; the film is strained by −4.2% and −4.2% in the plane and +1.1% along its normal", "values": {"electron_barrier_eV": 0.27, "hole_barrier_eV": 3.07, "work_of_separation_J_per_m2": 1.93, "shortest_distance_across_A": 2.57, "interface_dipole_eV": -0.1}, "standard_errors": {"electron_barrier_eV": 0.2, "hole_barrier_eV": 0.2, "interface_dipole_eV": 0.2}, "definitions": {"electron_barrier_eV": "The substrate's conduction edge less the Fermi level.", "hole_barrier_eV": "The Fermi level less the substrate's valence edge.", "work_of_separation_J_per_m2": "The energy to part the interface into two relaxed slabs, with the film still strained.", "shortest_distance_across_A": "The shortest distance between an atom of the substrate and one of the film.", "interface_dipole_eV": "How far joining raises the film's levels against the substrate's, from where a common vacuum level puts them.", "standard_errors": "Rough allowances for tied endings, a field in a slab, charge in r²SCAN's bands or a semimetal's gap on the k-mesh. They aren't statistical, and leave out the method's own error."}, "search": ["the learned potential PET-MAD, with D3's dispersion, relaxed 32 placings of 2 pairs of endings, and has a work of separation of 2.26 J/m² for this one", "SrTiO₃ ends, before relaxing and in one cell of its face, in TiO₂, SrO at 2.0 Å", "HoAs ends, before relaxing and in one cell of its face, in HoAs, HoAs at 2.9 Å", "the potential has no spin, and was given Y in place of Ho"], "other_endings": ["in the same DFT with SrTiO₃ ending in SrO, TiO₂ at 2.0 Å, which ranks 0.30 J/m² behind: electron barrier 0.27 eV, hole barrier 3.06 eV, dipole +2.45 eV and work of separation 1.64 J/m², with a bare ionisation energy of 4.60 eV for SrTiO₃ and Ho–O nearest across (its joined cell's furthest atom, of Sr, moved 0.26 Å; less sure, for charge in r²SCAN's own bands and states deep in a bare slab's gap)"], "bonding": "shortest distance across 2.57 Å (As–Ti, the film's atom first); contacts within 1.17 times their covalent radii and 0.7 Å of both atoms' shortest: As–Ti 6.6 per nm² at 2.57 Å, Ho–O 26.3 per nm² at 2.63–2.64 Å", "structure": {"cell_A": [[3.902, 0.0, 0.0], [0.0, 3.902, 0.0], [0.0, 0.0, 43.2]], "symbols": "Sr O Ti O O Sr O Ti O O Sr O Ti O O Sr O Ti O O Sr O Ti O O Ho As Ho As Ho As Ho As", "substrate_atoms": 25, "positions_from_the_learned_potential_A": [[0.0, 0.0, 7.36], [1.95, 1.95, 7.16], [1.95, 1.95, 9.06], [3.9, 1.95, 9.1], [1.95, 3.9, 9.1], [0.0, 0.0, 11.11], [1.95, 1.95, 11.07], [1.95, 1.95, 13.0], [0.0, 1.95, 13.0], [1.95, 0.0, 13.0], [0.0, 0.0, 14.95], [1.95, 1.95, 14.95], [1.95, 1.95, 16.9], [0.0, 1.95, 16.9], [1.95, 0.0, 16.9], [0.0, 0.0, 18.85], [1.95, 1.95, 18.85], [1.95, 1.95, 20.77], [0.0, 1.95, 20.82], [1.96, 0.0, 20.82], [0.0, 3.9, 22.67], [1.95, 1.95, 22.77], [1.95, 1.95, 24.7], [0.0, 1.96, 24.78], [1.96, 0.0, 24.77], [1.95, 1.96, 35.87], [0.0, 0.01, 36.04], [0.0, 0.0, 33.04], [1.95, 1.95, 33.01], [1.95, 1.96, 30.09], [0.0, 0.01, 30.1], [3.9, 0.0, 26.53], [1.95, 1.96, 27.3]], "relaxed_positions_A": [[0.0, 0.0, 7.36], [1.95, 1.95, 7.16], [1.95, 1.95, 9.06], [3.9, 1.95, 9.1], [1.95, 3.9, 9.1], [0.0, 0.0, 11.11], [1.95, 1.95, 11.07], [1.95, 1.95, 13.0], [0.0, 1.95, 13.0], [1.95, 0.0, 13.0], [0.0, 0.0, 14.95], [1.95, 1.95, 14.95], [1.95, 1.95, 16.9], [0.0, 1.95, 16.9], [1.95, 0.0, 16.9], [0.0, 0.0, 18.85], [1.95, 1.95, 18.85], [1.95, 1.95, 20.8], [0.0, 1.95, 20.81], [1.95, 0.0, 20.81], [-0.0, 3.9, 22.7], [1.95, 1.95, 22.76], [1.95, 1.95, 24.73], [0.0, 1.95, 24.76], [1.96, 0.0, 24.76], [1.95, 1.96, 35.83], [0.0, 0.01, 36.01], [0.0, 0.0, 33.0], [1.95, 1.96, 32.97], [1.95, 1.96, 30.1], [0.0, 0.0, 30.04], [3.9, 0.0, 26.53], [1.95, 1.95, 27.3]], "largest_force_eV_per_A": 0.027}, "notes_on_the_results": {"warnings": ["Alone, the slab of SrTiO₃ has states deep in its gap, as a face that isn't fully reconstructed does. Its bare levels, the dipole and the work may therefore be far from a real surface's, and so may the line-up where the crystals hardly bond.", "The Fermi level has reached r²SCAN's own conduction band, whose carriers hold it back, so the barriers are less sure. The edges are read just behind the relaxed atoms.", "HoAs has few states at its Fermi level, which its faces, strain or doping can therefore move, and it's calculated without spin–orbit coupling."]}, "run_times": ["structure search with the learned potential PET-MAD and D3 (33 atoms): 98 s on 16 vCPUs (AMD EPYC).", "r²SCAN+rVV10 potentials and edges of a bulk crystal in our DFT code (5 atoms): 4 s on 16 vCPUs (AMD EPYC).", "HSE06 band edges of a bulk crystal in our DFT code (5 atoms): 5 s on 16 vCPUs (Intel Xeon).", "r²SCAN+rVV10 relaxation of a slab in our DFT code, 5 runs (8 to 33 atoms): 27 to 72 s each on 16 vCPUs (AMD EPYC, Intel Xeon).", "r²SCAN+rVV10 single point of a slab in our DFT code, 5 runs (8 to 33 atoms): 34 to 406 s each on 16 vCPUs (AMD EPYC, Intel Xeon)."]}